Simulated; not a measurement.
{"material": "P6₃/mmc WSe₂(0001) on R-3m Ba₃V₂O₈(0001)", "family": "junctions of semiconductors and insulators", "design": {"substrate": "Ba3V2O8", "film": "WSe2", "fit": 1}, "method": "One abrupt interface between two stoichiometric slabs in vacuum, at 0 K, with the film strained to the substrate. Indices are on the axes of each space group's standard setting. Each crystal was relaxed beforehand in r²SCAN+rVV10 in VASP. The learned potential PET-MAD ranked its faces and endings, and with D3 chose the arrangement, and but for magnetic metals and some other magnets set the film's thinning and inner displacements and each slab's far face, which DFT holds as they are. r²SCAN+rVV10 in our DFT code (PAW, 480 eV, dipole correction) relaxed up to 6 Å on each side of the interface, and the same atoms of each slab alone, for up to three pairs of endings. The values are those of the pair with the highest work of separation less the cost of its two cuts, which is the potential's less what the bare slabs gain in DFT. Band edges are those of the unstrained bulk crystals in HSE06, plus any spin–orbit shift from r²SCAN in VASP, lined up by the atoms' potentials in each slab's middle, and followed to the interface along any field there.", "check_against_measurements": {"summary": "The valence offsets were compared with published measurements on 103 pairs, whatever face was measured, and the conduction offsets on 40, many of them derived from measured gaps. They were 0.91 and 0.93 eV off (root mean square). Half of the valence offsets were within 0.38 eV, but 19 missed by over 1 eV, and the worst by 3.9 eV. Sorted afterwards, those with a face that is said to be made neutral by a partly filled plane, or with a warning of a field, did no better than predicting no change, and those with a gap of over 6 eV were about 1.2 eV off. The work and the dipole are unchecked. About a fifth of the library was added after this comparison: most of its magnets, ordered alloys and semimetals, every crystal of over 24 atoms, and those with Pr, Nd or a noble gas.", "properties": {"valence offset": {"bar": "missed, with a mean error in a change of 0.92 eV, against a bar of 0.35 and 1.76 for predicting no change", "least_change_taken_as_resolved": "0.95 eV"}, "conduction offset": {"bar": "missed, with a mean error in a change of 0.70 eV, against a bar of 0.35 and 1.42 for predicting no change", "least_change_taken_as_resolved": "0.95 eV"}}}, "known_limit": "Our DFT code often warns that a k-mesh, which is shifted off Γ, lacks the crystal's symmetry. For 107 bulk crystals with that warning, the HSE06 gaps were within 0.1 eV of VASP's. Its effect on the slabs is untested.", "warnings": ["Nothing tests how far the two crystals would react in time, or whether this interface could be grown. Other faces, endings or oxygen contents can give very different values."], "substrate": {"formula": "Ba3V2O8", "space_group": "R-3m", "lattice_lengths_A": [5.751, 5.751, 21.286], "face": "(0001)", "cells_in_the_ending": 1, "outer_planes_before_relaxing": "Ba, O₃ at 0.6 Å, V at 1.2 Å, BaO₂ at 2.7 Å", "on_the_relaxed_bare_face": "each element's outermost atom lies at a depth of 0.0 Å for Ba, 0.4 Å for O and 1.0 Å for V", "hse06_gap_eV": 5.34, "r2scan_rvv10_gap_without_spin_orbit_coupling_eV": 4.16, "spin_orbit_coupling_included": true, "bare_ionisation_energy_eV": 5.45, "bare_electron_affinity_eV": 0.11}, "film": {"formula": "WSe2", "space_group": "P6_3/mmc", "lattice_lengths_A": [3.299, 3.299, 13.083], "face": "(0001)", "cells_in_the_ending": 1, "outer_planes_before_relaxing": "Se, W at 1.7 Å", "on_the_relaxed_bare_face": "each element's outermost atom lies at a depth of 0.0 Å for Se and 1.7 Å for W", "note": "The lattice lengths are the unstrained crystal's, and the bare levels the strained film's.", "hse06_gap_eV": 1.42, "r2scan_rvv10_gap_without_spin_orbit_coupling_eV": 1.12, "spin_orbit_coupling_included": true, "bare_ionisation_energy_eV": 5.15, "bare_electron_affinity_eV": 3.73}, "fit": "3 cells of WSe₂(0001) on 1 of Ba₃V₂O₈(0001), with [01-10] along [1-210], in 28.6 Å² and 75 atoms; the film is strained by +0.6% and +0.6% in the plane and +0.0% along its normal", "values": {"valence_offset_eV": 0.7, "conduction_offset_eV": -3.23, "work_of_separation_J_per_m2": 0.33, "shortest_distance_across_A": 3.57, "interface_dipole_eV": 0.4, "alignment": "straddling (type I), with the lower conduction edge in WSe₂ and the higher valence edge in WSe₂"}, "standard_errors": {}, "definitions": {"valence_offset_eV": "The film's valence edge less the substrate's.", "conduction_offset_eV": "The film's conduction edge less the substrate's.", "work_of_separation_J_per_m2": "The energy to part the interface into two relaxed slabs, with the film still strained.", "shortest_distance_across_A": "The shortest distance between an atom of the substrate and one of the film.", "interface_dipole_eV": "How far joining raises the film's levels against the substrate's, from where a common vacuum level puts them."}, "search": ["the learned potential PET-MAD, with D3's dispersion, relaxed 32 placings, and has a work of separation of 0.40 J/m² for this one", "Ba₃V₂O₈ ends, before relaxing and in one cell of its face, in Ba, O₃ at 0.6 Å, V at 1.2 Å, BaO₂ at 2.7 Å", "WSe₂ ends, before relaxing and in one cell of its face, in Se, W at 1.7 Å"], "other_endings": [], "bonding": "shortest distance across 3.57 Å (Se–Ba, the film's atom first); contacts within 1.17 times their covalent radii and 0.7 Å of both atoms' shortest: Se–Ba 10.5 per nm² at 3.57–3.61 Å", "structure": {"cell_A": [[5.751, 0.0, 0.0], [-2.875, 4.98, 0.0], [0.0, 0.0, 60.48]], "symbols": "Ba O O O V O Ba O V O O O Ba Ba O O O V O Ba O V O O O Ba Ba O O O V O Ba O V O O O Ba Se W Se Se W Se Se W Se Se W Se Se W Se Se W Se Se W Se Se W Se Se W Se Se W Se Se W Se Se W Se", "substrate_atoms": 39, "positions_from_the_learned_potential_A": [[-2.87, 4.98, 7.49], [4.27, 2.44, 7.95], [1.5, 2.48, 7.95], [2.85, 0.06, 7.94], [2.88, 1.66, 8.54], [2.87, 4.97, 9.96], [0.0, 3.33, 10.03], [2.88, 1.64, 10.25], [5.75, 0.0, 11.67], [1.48, 4.17, 12.23], [-1.48, 4.17, 12.23], [-0.0, 1.62, 12.23], [2.88, 1.66, 12.81], [-0.0, 3.32, 14.44], [1.4, 0.81, 15.01], [4.35, 0.81, 15.01], [2.88, 3.36, 15.01], [5.75, 0.0, 15.6], [0.0, 3.32, 17.04], [2.88, 1.66, 17.17], [2.88, 4.98, 17.3], [-0.0, 3.32, 18.75], [-1.4, 2.51, 19.33], [1.4, 2.51, 19.33], [0.0, 4.94, 19.33], [0.0, 0.0, 19.9], [2.88, 1.66, 21.53], [1.4, 4.13, 22.11], [-1.4, 4.13, 22.11], [-0.0, 1.7, 22.11], [-0.0, 3.32, 22.68], [2.88, 1.62, 24.09], [-0.0, 0.02, 24.32], [0.0, 3.3, 24.38], [2.88, 1.66, 25.8], [1.59, 0.71, 26.4], [4.34, 1.03, 26.4], [2.69, 3.25, 26.37], [0.0, 3.32, 26.89], [2.83, 1.67, 52.99], [3.78, 0.01, 51.33], [2.83, 1.66, 49.68], [3.78, 0.01, 46.36], [2.82, 1.67, 44.7], [3.78, 0.01, 43.04], [2.81, 1.66, 39.82], [3.77, 0.0, 38.16], [2.81, 1.66, 36.5], [3.79, 0.02, 33.2], [2.83, 1.68, 31.54], [3.79, 0.02, 29.89], [-0.05, 3.33, 52.99], [0.91, 1.67, 51.33], [-0.05, 3.33, 49.68], [0.9, 1.67, 46.36], [-0.06, 3.33, 44.7], [0.9, 1.67, 43.04], [-0.06, 3.32, 39.82], [0.89, 1.66, 38.16], [-0.06, 3.32, 36.5], [0.91, 1.67, 33.2], [-0.05, 3.33, 31.54], [0.92, 1.67, 29.89], [5.7, 0.01, 52.99], [3.78, 3.33, 51.33], [5.7, 0.0, 49.68], [3.78, 3.33, 46.36], [5.69, 0.01, 44.7], [3.78, 3.33, 43.04], [5.69, 0.0, 39.82], [3.77, 3.32, 38.16], [2.81, 4.98, 36.5], [3.79, 3.34, 33.2], [5.71, 0.01, 31.54], [3.78, 3.34, 29.89]], "relaxed_positions_A": [[-2.87, 4.98, 7.49], [4.27, 2.44, 7.95], [1.5, 2.48, 7.95], [2.85, 0.06, 7.94], [2.88, 1.66, 8.54], [2.87, 4.97, 9.96], [0.0, 3.33, 10.03], [2.88, 1.64, 10.25], [5.75, 0.0, 11.67], [1.48, 4.17, 12.23], [-1.48, 4.17, 12.23], [0.0, 1.62, 12.23], [2.88, 1.66, 12.81], [0.0, 3.32, 14.44], [1.4, 0.81, 15.01], [4.35, 0.81, 15.01], [2.88, 3.36, 15.01], [5.75, 0.0, 15.6], [0.0, 3.32, 17.04], [2.88, 1.66, 17.17], [2.88, 4.98, 17.3], [0.0, 3.32, 18.75], [-1.4, 2.51, 19.33], [1.4, 2.51, 19.33], [0.0, 4.94, 19.33], [0.0, 0.0, 19.9], [2.88, 1.66, 21.53], [1.4, 4.13, 22.11], [-1.4, 4.13, 22.11], [0.0, 1.7, 22.11], [-0.0, 3.32, 22.68], [2.88, 1.64, 24.12], [-0.0, 0.01, 24.31], [0.0, 3.31, 24.38], [2.87, 1.66, 25.83], [1.56, 0.76, 26.43], [4.32, 0.98, 26.44], [2.74, 3.26, 26.42], [-0.0, 3.32, 26.85], [2.85, 1.68, 52.93], [3.8, 0.02, 51.27], [2.85, 1.68, 49.62], [3.8, 0.02, 46.3], [2.84, 1.68, 44.64], [3.8, 0.02, 42.98], [2.83, 1.67, 39.75], [3.79, 0.01, 38.09], [2.83, 1.67, 36.43], [3.79, 0.01, 33.19], [2.83, 1.67, 31.54], [3.8, 0.02, 29.88], [-0.03, 3.34, 52.93], [0.93, 1.68, 51.27], [-0.03, 3.34, 49.62], [0.92, 1.68, 46.3], [-0.04, 3.34, 44.64], [0.92, 1.68, 42.98], [-0.04, 3.33, 39.75], [0.91, 1.67, 38.09], [-0.04, 3.33, 36.43], [0.92, 1.67, 33.19], [-0.04, 3.33, 31.54], [0.92, 1.66, 29.88], [5.72, 0.02, 52.93], [3.8, 3.34, 51.27], [5.72, 0.02, 49.62], [3.8, 3.34, 46.3], [5.71, 0.02, 44.64], [3.8, 3.34, 42.98], [5.71, 0.01, 39.75], [3.79, 3.33, 38.09], [2.83, 4.99, 36.43], [3.79, 3.33, 33.19], [5.71, 0.01, 31.54], [3.78, 3.33, 29.88]], "largest_force_eV_per_A": 0.068}, "run_times": ["structure search with the learned potential PET-MAD and D3 (75 atoms): 122 s on 16 vCPUs (Intel Xeon).", "r²SCAN+rVV10 potentials and edges of a bulk crystal in our DFT code, 2 runs (6 to 13 atoms): 6 s each on 16 vCPUs (AMD EPYC).", "HSE06 band edges of a bulk crystal in our DFT code, 2 runs (6 to 13 atoms): 15 to 21 s each on 16 vCPUs (AMD EPYC).", "r²SCAN+rVV10 relaxation of a slab in our DFT code, 3 runs (36 to 75 atoms): 40 to 480 s each on 16 vCPUs (AMD EPYC).", "r²SCAN+rVV10 single point of a slab in our DFT code, 3 runs (36 to 75 atoms): 21 to 230 s each on 16 vCPUs (AMD EPYC)."]}